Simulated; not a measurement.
{"material": "amorphous Al₄₂La₄₀Si₁₈ oxide", "family": "silicate, aluminate and oxynitride glasses", "design": {"Al": 42, "Mg": 0, "Sr": 0, "La": 40, "Y": 0, "Sc": 0, "Ta": 0, "Ti": 0, "nitrogen": 0}, "nominal_atomic_percent": {"Al": 16.22, "La": 15.44, "Si": 6.95, "O": 61.39}, "method": "One small cell of this glass, which a learned potential quenched from the melt. r²SCAN in the DFT code relaxed the atoms without spin, in a cell whose volume the potential had set, and HSE06 was run on the result. A gap lies between a cell's highest filled and lowest empty levels at Γ, so tail and defect states count. The formation energy is from the elements' crystals and O₂ and N₂ molecules, with no correction. The quench is many orders of magnitude faster than any real melt's, and the glass has no hydrogen or pores, so a deposited film may be denser or lighter. This composition may crystallise or unmix when it is really melted.", "check_against_measurements": "None of these values has been checked against measurements.", "atoms_in_the_cell": {"Al": 13, "La": 13, "O": 49, "Si": 5}, "shows_crystalline_order": false, "formation_energy_ev_per_atom": -3.365, "r2scan_gap_ev": 4.195, "hse06_gap_ev": 5.279, "relaxation": {"converged": true, "steps": 8, "energy_change_ev": -0.1, "largest_force_left_ev_per_angstrom": 0.037}, "structure_from_the_learned_potential": {"cubic_cell_side_angstrom": 10.453, "positions_angstrom": {"Al": [[2.947, 7.699, 5.851], [6.088, 5.301, 4.449], [8.789, 5.506, 8.82], [1.107, 10.035, 7.043], [7.718, 1.152, 0.392], [9.718, 6.577, 1.017], [5.651, 8.174, 4.649], [4.473, 2.029, 0.045], [10.277, 0.644, 9.296], [2.137, 3.365, 4.176], [4.021, 5.134, 10.129], [6.867, 10.203, 3.027], [8.127, 7.299, 3.453]], "La": [[1.038, 7.114, 8.689], [1.337, 3.546, 0.999], [9.527, 4.728, 5.887], [5.986, 2.21, 4.839], [7.553, 4.193, 1.455], [3.194, 6.623, 2.332], [6.526, 2.939, 8.213], [6.634, 8.013, 0.236], [8.393, 0.082, 6.809], [3.102, 0.242, 3.88], [9.921, 0.769, 2.95], [1.922, 2.623, 7.593], [4.441, 10.08, 7.708]], "O": [[3.218, 6.095, 6.53], [1.268, 2.181, 3.121], [3.591, 2.472, 4.652], [7.755, 5.882, 4.393], [6.251, 2.146, 0.173], [2.39, 5.791, 10.268], [1.882, 7.763, 4.441], [4.231, 8.854, 5.394], [6.958, 8.235, 5.87], [5.105, 6.175, 0.604], [6.151, 3.979, 3.332], [0.055, 1.133, 7.386], [2.282, 8.553, 7.229], [7.968, 0.512, 4.201], [5.369, 0.381, 3.579], [5.413, 6.981, 7.558], [7.924, 6.197, 7.422], [6.209, 0.856, 6.872], [7.927, 2.994, 6.345], [3.777, 3.571, 0.448], [5.53, 4.722, 6.066], [10.268, 10.27, 0.551], [7.211, 8.666, 8.393], [0.021, 6.976, 6.111], [0.233, 9.595, 5.504], [1.34, 9.785, 2.53], [2.297, 4.686, 3.024], [0.959, 2.009, 9.7], [8.671, 2.139, 1.518], [8.138, 6.812, 1.77], [1.151, 3.661, 5.603], [5.002, 6.628, 4.097], [9.949, 4.895, 1.345], [4.23, 1.764, 8.767], [6.796, 8.473, 3.327], [4.837, 9.409, 10.01], [7.324, 10.168, 1.336], [0.206, 9.459, 8.509], [2.295, 9.256, 0.078], [8.471, 1.0, 9.251], [9.688, 7.978, 3.728], [9.24, 6.865, 9.808], [7.657, 4.453, 9.587], [4.477, 4.696, 8.446], [2.541, 0.59, 6.629], [10.287, 4.933, 8.128], [3.703, 0.841, 1.095], [0.616, 7.669, 1.136], [4.029, 8.84, 2.055]], "Si": [[0.967, 9.253, 1.054], [6.974, 7.498, 7.317], [4.629, 5.603, 7.107], [3.751, 9.712, 0.72], [0.314, 8.037, 4.933]]}}, "structure_relaxed_by_dft": {"cubic_cell_side_angstrom": 10.453, "positions_angstrom": {"Al": [[2.951, 7.681, 5.831], [6.086, 5.314, 4.445], [8.775, 5.504, 8.822], [1.12, 10.041, 7.034], [7.752, 1.161, 0.404], [9.724, 6.582, 0.996], [5.631, 8.16, 4.645], [4.496, 2.019, 0.066], [10.28, 0.64, 9.279], [2.137, 3.357, 4.181], [4.015, 5.121, 10.129], [6.849, 10.209, 3.046], [8.131, 7.312, 3.455]], "La": [[1.018, 7.115, 8.628], [1.324, 3.49, 1.012], [9.519, 4.728, 5.892], [5.979, 2.228, 4.85], [7.567, 4.198, 1.449], [3.093, 6.632, 2.279], [6.521, 2.939, 8.218], [6.621, 7.995, 0.232], [8.401, 0.135, 6.778], [3.08, 0.26, 3.883], [9.92, 0.725, 2.943], [1.911, 2.642, 7.601], [4.454, 10.082, 7.729]], "O": [[3.201, 6.083, 6.53], [1.279, 2.141, 3.142], [3.578, 2.449, 4.678], [7.757, 5.896, 4.393], [6.281, 2.157, 0.203], [2.394, 5.792, 10.295], [1.861, 7.728, 4.437], [4.215, 8.86, 5.375], [6.935, 8.225, 5.872], [5.123, 6.165, 0.573], [6.192, 3.975, 3.354], [0.045, 1.124, 7.37], [2.278, 8.55, 7.201], [7.95, 0.526, 4.218], [5.35, 0.403, 3.586], [5.386, 6.992, 7.558], [7.891, 6.193, 7.435], [6.199, 0.864, 6.876], [7.945, 2.966, 6.368], [3.767, 3.556, 0.428], [5.536, 4.724, 6.072], [10.272, 10.264, 0.545], [7.192, 8.662, 8.403], [0.007, 7.028, 6.155], [0.272, 9.627, 5.473], [1.36, 9.771, 2.515], [2.309, 4.673, 3.021], [0.965, 1.988, 9.684], [8.734, 2.159, 1.508], [8.154, 6.835, 1.764], [1.111, 3.651, 5.583], [4.97, 6.616, 4.112], [9.958, 4.904, 1.327], [4.27, 1.745, 8.784], [6.784, 8.475, 3.337], [4.855, 9.423, 10.015], [7.365, 10.183, 1.369], [0.207, 9.448, 8.49], [2.32, 9.268, 0.075], [8.471, 1.001, 9.25], [9.68, 8.006, 3.753], [9.237, 6.874, 9.789], [7.648, 4.455, 9.594], [4.459, 4.693, 8.439], [2.55, 0.606, 6.666], [10.274, 4.933, 8.116], [3.726, 0.834, 1.119], [0.636, 7.666, 1.12], [4.076, 8.821, 2.04]], "Si": [[0.983, 9.256, 1.037], [6.948, 7.498, 7.321], [4.622, 5.603, 7.108], [3.776, 9.712, 0.732], [0.312, 8.055, 4.954]]}}, "run_times": ["a learned potential's quench at 7 K/ps in LAMMPS, 4 melts to a run, 4 runs (399 to 401 atoms): 3,274 to 3,332 s each on 4 vCPUs (AMD EPYC).", "a learned potential's quench of 6 small cells in LAMMPS (80 atoms): 179 s on 4 vCPUs (AMD EPYC).", "r²SCAN relaxation, 6 runs (78 to 80 atoms): 21 to 106 s each on 16 vCPUs (AMD EPYC, Intel Xeon).", "r²SCAN single point, 6 runs (78 to 80 atoms): 8 to 23 s each on 16 vCPUs (Intel Xeon).", "HSE06 single point, 6 runs (78 to 80 atoms): 14 to 28 s each on 16 vCPUs (AMD EPYC, Intel Xeon)."]}